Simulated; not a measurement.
{"material": "R-3c Zr₃O(10-11) on P-43m Cu₃TaS₄(100)", "family": "metals on semiconductors and insulators", "design": {"substrate": "Cu3TaS4", "film": "Zr3O", "fit": 1}, "method": "One abrupt interface between two stoichiometric slabs in vacuum, at 0 K, with the film strained to the substrate. Indices are on the axes of each space group's standard setting. Each crystal was relaxed beforehand in r²SCAN+rVV10 in VASP. The learned potential PET-MAD ranked its faces and endings, and with D3 chose the arrangement, and but for magnetic metals and some other magnets set the film's thinning and inner displacements and each slab's far face, which DFT holds as they are. r²SCAN+rVV10 in our DFT code (PAW, 480 eV, dipole correction) relaxed up to 6 Å on each side of the interface, and the same atoms of each slab alone, for up to three pairs of endings. The values are those of the pair with the highest work of separation less the cost of its two cuts, which is the potential's less what the bare slabs gain in DFT. Band edges are those of the unstrained bulk crystals in HSE06, plus any spin–orbit shift from r²SCAN in VASP, lined up by the atoms' potentials in each slab's middle, and followed to the interface along any field there.", "check_against_measurements": {"summary": "The barriers were compared with published measurements on 249 pairs, whatever face was measured and with a pair's two barriers related by its measured gap, and were 0.45 eV off for electrons and 0.53 for holes (root mean square), with the largest misses on wide gaps. Their differences between two substrates under one metal beat predicting none, though for electrons only narrowly without the gaps of over 5 eV, but those between two metals on one substrate didn't: they were 0.44 eV off against 0.38, though 70% of those measured at 0.2 eV or more had the right sign. The works were compared with those of 62 pairs, mostly from liquid drops on ceramics or glass and then raised by 28% (the median by which the solid metals' calculated surface energies exceed their liquids' measured surface tensions), and were 0.76 J/m² too high on average, most of all on nitrides, SiC and diamond, and their differences were worse than predicting none (1.04 against 0.54 J/m²). The dipole is unchecked. Where two metals' barriers were calculated to differ by 0.65 eV or more, the measured difference was typically a third of that, so a ranking of metals is the calculation's, and may not hold in real contacts. The 25 electron barriers that were calculated at 0.6 eV or less, with 1.5 eV or more for holes, were 0.5 eV too low on average. About a fifth of the library was added after this comparison: most of its magnets, ordered alloys and semimetals, every crystal of over 24 atoms, and those with Pr, Nd or a noble gas. Eleven electron barriers with those metals, seven of them Cr's, were then 0.77 eV off, or 0.43 without Cr on BN, which was 2.2 eV too low. Three more were stopped unfinished.", "properties": {"electron barrier": {"bar": "missed, with an error in a change of substrate of 0.63 eV, against a bar of 0.40 and 1.31 for predicting no change", "least_change_taken_as_resolved": "0.65 eV"}, "hole barrier": {"bar": "missed, with an error in a change of substrate of 0.80 eV, against a bar of 0.40 and 1.71 for predicting no change", "least_change_taken_as_resolved": "0.8 eV"}}, "failed": {"a barrier's change between two metals on one substrate": "an error of 0.44 eV, against a bar of 0.40 and 0.38 for predicting no change", "work of separation": "an error in a change of 1.04 J/m², against a bar of 0.45 and 0.54 for predicting no change"}}, "warnings": ["Nothing tests how far the two crystals would react in time, or whether this interface could be grown. Other faces, endings or oxygen contents can give very different values."], "caution": "Some of these results are doubtful; see the notes after them.", "substrate": {"formula": "Cu3TaS4", "space_group": "P-43m", "lattice_lengths_A": [5.448, 5.448, 5.448], "face": "(100)", "cells_in_the_ending": 2, "outer_planes_before_relaxing": "Cu, S₄ at 1.4 Å, Cu₄Ta₂ at 2.7 Å", "on_the_relaxed_bare_face": "each element's outermost atom lies at a depth of 0.0 Å for S, 1.3 Å for Cu and 1.3 Å for Ta", "hse06_gap_eV": 2.85, "r2scan_rvv10_gap_without_spin_orbit_coupling_eV": 2.06, "spin_orbit_coupling_included": true, "bare_ionisation_energy_eV": 7.29, "bare_electron_affinity_eV": 4.45}, "film": {"formula": "Zr3O", "space_group": "R-3c", "lattice_lengths_A": [5.644, 5.644, 15.541], "face": "(10-11)", "cells_in_the_ending": 1, "outer_planes_before_relaxing": "Zr, Zr at 0.7 Å, O at 1.2 Å, Zr at 1.6 Å", "on_the_relaxed_bare_face": "each element's outermost atom lies at a depth of 0.0 Å for Zr and 0.9 Å for O", "note": "The lattice lengths are the unstrained crystal's, and the bare levels the strained film's.", "bare_work_function_eV": 3.17}, "fit": "4 cells of Zr₃O(10-11) on 4 of Cu₃TaS₄(100), with [1-210] along [001], in 118.7 Å² and 208 atoms; the film is strained by +0.3% and −3.5% in the plane and +2.1% along its normal", "values": {"electron_barrier_eV": 1.0, "hole_barrier_eV": 1.84, "work_of_separation_J_per_m2": 2.16, "shortest_distance_across_A": 2.52, "interface_dipole_eV": -2.28}, "standard_errors": {}, "definitions": {"electron_barrier_eV": "The substrate's conduction edge less the Fermi level.", "hole_barrier_eV": "The Fermi level less the substrate's valence edge.", "work_of_separation_J_per_m2": "The energy to part the interface into two relaxed slabs, with the film still strained.", "shortest_distance_across_A": "The shortest distance between an atom of the substrate and one of the film.", "interface_dipole_eV": "How far joining raises the film's levels against the substrate's, from where a common vacuum level puts them."}, "search": ["the learned potential PET-MAD, with D3's dispersion, relaxed 48 placings of 3 pairs of endings, and has a work of separation of 2.28 J/m² for this one", "Cu₃TaS₄(100) is made neutral by a partly filled outer plane, and ends, before relaxing and in 2 cells of its face, in Cu, S₄ at 1.4 Å, Cu₄Ta₂ at 2.7 Å", "Zr₃O ends, before relaxing and in one cell of its face, in Zr, Zr at 0.7 Å, O at 1.2 Å, Zr at 1.6 Å"], "other_endings": ["in the same DFT with Zr₃O ending in Zr, O at 0.4 Å, Zr at 0.9 Å, Zr at 1.6 Å, which ranks 0.29 J/m² behind: electron barrier 1.08 eV, hole barrier 1.76 eV, dipole −2.51 eV and work of separation 1.88 J/m², with a bare work function of 3.02 eV for Zr₃O and Zr–S nearest across (its joined cell's furthest atom, of Cu, moved 1.68 Å; less sure, for a rearranged joined cell, a rearranged bare slab and the start of a reaction or of mixing)", "in the same DFT with Zr₃O ending in O, Zr at 0.4 Å, Zr at 1.2 Å, Zr at 1.9 Å, which ranks 0.61 J/m² behind: electron barrier 1.21 eV, hole barrier 1.64 eV, dipole −1.93 eV and work of separation 1.62 J/m², with a bare work function of 3.73 eV for Zr₃O and O–Ta nearest across (its joined cell's furthest atom, of Cu, moved 2.26 Å; less sure, for a rearranged joined cell, a rearranged bare slab and the start of a reaction or of mixing)"], "bonding": "shortest distance across 2.52 Å (Zr–S, the film's atom first); contacts within 1.17 times their covalent radii and 0.7 Å of both atoms' shortest: Zr–S 15.2 per nm² at 2.52–3.26 Å, Zr–Cu 8.4 per nm² at 2.64–3.16 Å, Zr–Ta 1.7 per nm² at 3.03–3.05 Å", "structure": {"cell_A": [[0.0, 10.896, 0.0], [-10.896, 0.0, 0.0], [0.0, 0.0, 46.08]], "symbols": "Cu S S S S Cu Cu Ta Cu Cu Ta S S S S Cu Cu S S S S Cu Cu Ta Cu Cu Ta S S S S Cu Cu S S S S Cu Cu Ta Cu Cu Ta S S S S Cu Cu S S S S Cu Cu Ta Cu Cu Ta S S S S Cu Cu S S S S Cu Cu Ta Cu Cu Ta S S S S Cu Cu S S S S Cu Cu Ta Cu Cu Ta S S S S Cu Cu S S S S Cu Cu Ta Cu Cu Ta S S S S Cu Cu S S S S Cu Cu Ta Cu Cu Ta S S S S Cu Zr O Zr Zr Zr O Zr Zr Zr O Zr Zr Zr O Zr Zr Zr O Zr Zr Zr O Zr Zr Zr O Zr Zr Zr O Zr Zr Zr O Zr Zr Zr O Zr Zr Zr O Zr Zr Zr O Zr Zr Zr O Zr Zr Zr O Zr Zr Zr O Zr Zr Zr O Zr Zr Zr O Zr Zr Zr O Zr Zr Zr O Zr Zr Zr O Zr Zr", "substrate_atoms": 128, "positions_from_the_learned_potential_A": [[-2.73, 8.17, 6.85], [-1.38, 9.51, 8.01], [-4.07, 6.83, 8.01], [-1.34, 4.11, 8.01], [-9.55, 6.79, 8.0], [-10.9, 8.09, 9.34], [-8.25, 5.45, 9.34], [-2.72, 8.17, 9.38], [-10.89, 2.8, 9.34], [-2.65, 5.45, 9.34], [-2.72, 2.72, 9.19], [-9.5, 4.05, 10.7], [-1.4, 6.84, 10.7], [-9.48, 9.48, 10.58], [-6.86, 6.86, 10.58], [-2.73, 8.17, 12.07], [-2.72, 2.72, 11.99], [-1.39, 9.51, 13.42], [-4.06, 6.84, 13.42], [-1.39, 4.06, 13.42], [-9.51, 6.84, 13.42], [0.0, 8.17, 14.75], [-8.17, 5.45, 14.75], [-2.72, 8.17, 14.75], [0.0, 2.72, 14.75], [-2.72, 5.45, 14.75], [-2.72, 2.72, 14.75], [-9.51, 4.06, 16.08], [-1.39, 6.84, 16.08], [-9.51, 9.51, 16.08], [-6.84, 6.84, 16.08], [-2.72, 8.17, 17.48], [-2.72, 2.72, 17.48], [-1.39, 9.51, 18.87], [-4.06, 6.84, 18.87], [-1.39, 4.06, 18.87], [-9.51, 6.84, 18.87], [0.0, 8.17, 20.2], [-8.17, 5.45, 20.2], [-2.72, 8.17, 20.2], [0.0, 2.72, 20.2], [-2.72, 5.45, 20.2], [-2.72, 2.72, 20.2], [-9.51, 4.06, 21.53], [-1.39, 6.84, 21.53], [-9.51, 9.51, 21.53], [-6.84, 6.84, 21.53], [-2.69, 8.2, 22.94], [-2.65, 2.78, 22.97], [-1.4, 9.46, 24.34], [-3.97, 6.91, 24.3], [-1.38, 3.98, 24.45], [-9.51, 6.76, 24.27], [-0.02, 8.06, 25.42], [-8.19, 5.46, 25.57], [-2.72, 8.21, 25.81], [-10.85, 2.75, 25.66], [-2.73, 5.45, 25.43], [-2.72, 2.74, 25.98], [-9.43, 3.98, 27.19], [-1.25, 6.61, 26.86], [-9.75, 9.26, 27.06], [-6.66, 6.77, 26.76], [-4.88, 2.34, 27.83], [-8.17, 2.73, 6.85], [-6.83, 4.07, 8.01], [-9.51, 1.38, 8.01], [-6.79, 9.56, 8.01], [-4.1, 1.34, 8.0], [-5.45, 2.64, 9.34], [-2.8, 10.9, 9.34], [-8.17, 2.73, 9.38], [-5.44, 8.24, 9.34], [-8.1, 0.0, 9.34], [-8.17, 8.17, 9.19], [-4.06, 9.5, 10.7], [-6.84, 1.39, 10.7], [-4.04, 4.03, 10.58], [-1.41, 1.41, 10.58], [-8.17, 2.72, 12.07], [-8.17, 8.17, 11.99], [-6.84, 4.06, 13.42], [-9.51, 1.39, 13.42], [-6.84, 9.51, 13.42], [-4.06, 1.39, 13.42], [-5.45, 2.72, 14.75], [-2.72, 0.0, 14.75], [-8.17, 2.72, 14.75], [-5.45, 8.17, 14.75], [-8.17, 0.0, 14.75], [-8.17, 8.17, 14.75], [-4.06, 9.51, 16.08], [-6.84, 1.39, 16.08], [-4.06, 4.06, 16.08], [-1.39, 1.39, 16.08], [-8.17, 2.72, 17.48], [-8.17, 8.17, 17.48], [-6.84, 4.06, 18.87], [-9.51, 1.39, 18.87], [-6.84, 9.51, 18.87], [-4.06, 1.39, 18.87], [-5.45, 2.72, 20.2], [-2.72, 0.0, 20.2], [-8.17, 2.72, 20.2], [-5.45, 8.17, 20.2], [-8.17, 0.0, 20.2], [-8.17, 8.17, 20.2], [-4.06, 9.51, 21.53], [-6.84, 1.39, 21.53], [-4.06, 4.06, 21.53], [-1.39, 1.39, 21.53], [-8.2, 2.72, 22.88], [-8.26, 8.07, 22.88], [-6.94, 4.13, 24.2], [-9.57, 1.46, 24.23], [-6.85, 9.41, 24.08], [-3.93, 1.51, 24.34], [-5.42, 2.86, 25.24], [-2.73, 0.01, 25.45], [-8.15, 2.72, 25.59], [-5.44, 8.21, 25.36], [-8.04, 0.07, 25.04], [-8.16, 8.18, 25.58], [-4.34, 9.73, 26.69], [-6.65, 1.23, 26.62], [-4.43, 4.39, 26.69], [-1.14, 1.1, 26.84], [-7.78, 10.29, 27.51], [-6.16, 2.32, 39.23], [-1.78, 6.79, 38.97], [-3.14, 2.91, 38.52], [-5.59, 4.92, 37.81], [-2.62, 5.74, 37.12], [-3.86, 3.98, 36.66], [-5.13, 2.24, 36.2], [-2.13, 8.5, 35.48], [-4.57, 4.95, 34.75], [-5.87, 6.72, 34.29], [-1.68, 5.76, 33.81], [-4.14, 7.67, 33.13], [-1.13, 8.48, 32.38], [-2.4, 6.72, 31.93], [-3.72, 4.97, 31.49], [-6.14, 2.98, 30.66], [-3.16, 7.66, 30.07], [-4.32, 4.02, 29.68], [-5.74, 5.51, 28.85], [-2.64, 5.04, 28.46], [-6.16, 7.77, 39.23], [-1.78, 1.34, 38.97], [-3.14, 8.36, 38.52], [-5.59, 10.37, 37.81], [-2.62, 0.29, 37.12], [-3.86, 9.43, 36.66], [-5.13, 7.69, 36.2], [-2.13, 3.05, 35.48], [-4.57, 10.4, 34.75], [-5.87, 1.28, 34.29], [-1.69, 0.31, 33.81], [-4.14, 2.22, 33.12], [-1.15, 3.03, 32.39], [-2.41, 1.27, 31.91], [-3.72, 10.4, 31.47], [-6.15, 8.42, 30.7], [-3.16, 2.22, 30.04], [-4.36, 9.36, 29.66], [-5.65, 0.06, 28.93], [-2.64, 10.53, 28.43], [-0.72, 10.49, 39.23], [-7.23, 4.07, 38.97], [-8.59, 0.19, 38.52], [-0.14, 2.19, 37.81], [-8.07, 3.01, 37.12], [-9.31, 1.25, 36.66], [-10.57, 10.41, 36.2], [-7.57, 5.78, 35.48], [-10.02, 2.23, 34.75], [-0.42, 4.0, 34.29], [-7.14, 3.03, 33.77], [-9.58, 4.94, 33.1], [-6.59, 5.76, 32.35], [-7.86, 3.99, 31.88], [-9.21, 2.25, 31.43], [-0.72, 0.26, 30.7], [-8.6, 4.87, 29.98], [-9.89, 1.17, 29.56], [-0.4, 2.75, 28.8], [-8.16, 2.13, 28.52], [-0.72, 5.05, 39.23], [-7.23, 9.51, 38.97], [-8.59, 5.63, 38.52], [-0.14, 7.64, 37.81], [-8.07, 8.46, 37.12], [-9.31, 6.7, 36.66], [-10.57, 4.96, 36.2], [-7.57, 0.33, 35.48], [-10.02, 7.68, 34.75], [-0.42, 9.45, 34.29], [-7.14, 8.47, 33.79], [-9.58, 10.4, 33.12], [-6.58, 0.31, 32.36], [-7.86, 9.42, 31.92], [-9.2, 7.66, 31.44], [-0.7, 5.67, 30.71], [-8.63, 10.34, 30.08], [-9.88, 6.61, 29.55], [-0.44, 8.19, 28.85], [-8.23, 7.66, 28.54]], "relaxed_positions_A": [[-2.73, 8.17, 6.85], [-1.38, 9.51, 8.01], [-4.07, 6.83, 8.01], [-1.34, 4.11, 8.01], [-9.55, 6.79, 8.0], [-10.9, 8.09, 9.34], [-8.25, 5.45, 9.34], [-2.72, 8.17, 9.38], [-10.89, 2.8, 9.34], [-2.65, 5.45, 9.34], [-2.72, 2.72, 9.19], [-9.5, 4.05, 10.7], [-1.4, 6.84, 10.7], [-9.48, 9.48, 10.58], [-6.86, 6.86, 10.58], [-2.73, 8.17, 12.07], [-2.72, 2.72, 11.99], [-1.39, 9.51, 13.42], [-4.06, 6.84, 13.42], [-1.39, 4.06, 13.42], [-9.51, 6.84, 13.42], [0.0, 8.17, 14.75], [-8.17, 5.45, 14.75], [-2.72, 8.17, 14.75], [0.0, 2.72, 14.75], [-2.72, 5.45, 14.75], [-2.72, 2.72, 14.75], [-9.51, 4.06, 16.08], [-1.39, 6.84, 16.08], [-9.51, 9.51, 16.08], [-6.84, 6.84, 16.08], [-2.72, 8.17, 17.48], [-2.72, 2.72, 17.48], [-1.39, 9.51, 18.87], [-4.06, 6.84, 18.87], [-1.39, 4.06, 18.87], [-9.51, 6.84, 18.87], [0.0, 8.17, 20.2], [-8.17, 5.45, 20.2], [-2.72, 8.17, 20.2], [0.0, 2.72, 20.2], [-2.72, 5.45, 20.2], [-2.72, 2.72, 20.2], [-9.51, 4.06, 21.53], [-1.39, 6.84, 21.53], [-9.51, 9.51, 21.53], [-6.84, 6.84, 21.53], [-2.71, 8.16, 22.99], [-2.67, 2.73, 23.01], [-1.44, 9.4, 24.4], [-3.96, 6.86, 24.35], [-1.41, 3.94, 24.48], [-9.49, 6.86, 24.27], [-0.01, 8.07, 25.51], [-8.15, 5.52, 25.54], [-2.72, 8.17, 25.96], [-10.86, 2.72, 25.71], [-2.72, 5.42, 25.53], [-2.74, 2.7, 26.06], [-9.44, 3.98, 27.17], [-1.14, 6.54, 26.81], [-9.73, 9.27, 27.17], [-6.68, 6.82, 26.77], [-4.98, 2.39, 27.88], [-8.17, 2.73, 6.85], [-6.83, 4.07, 8.01], [-9.51, 1.38, 8.01], [-6.79, 9.56, 8.01], [-4.1, 1.34, 8.0], [-5.45, 2.64, 9.34], [-2.8, 10.9, 9.34], [-8.17, 2.73, 9.38], [-5.44, 8.24, 9.34], [-8.1, 0.0, 9.34], [-8.17, 8.17, 9.19], [-4.06, 9.5, 10.7], [-6.84, 1.39, 10.7], [-4.04, 4.03, 10.58], [-1.41, 1.41, 10.58], [-8.17, 2.72, 12.07], [-8.17, 8.17, 11.99], [-6.84, 4.06, 13.42], [-9.51, 1.39, 13.42], [-6.84, 9.51, 13.42], [-4.06, 1.39, 13.42], [-5.45, 2.72, 14.75], [-2.72, 0.0, 14.75], [-8.17, 2.72, 14.75], [-5.45, 8.17, 14.75], [-8.17, 0.0, 14.75], [-8.17, 8.17, 14.75], [-4.06, 9.51, 16.08], [-6.84, 1.39, 16.08], [-4.06, 4.06, 16.08], [-1.39, 1.39, 16.08], [-8.17, 2.72, 17.48], [-8.17, 8.17, 17.48], [-6.84, 4.06, 18.87], [-9.51, 1.39, 18.87], [-6.84, 9.51, 18.87], [-4.06, 1.39, 18.87], [-5.45, 2.72, 20.2], [-2.72, 0.0, 20.2], [-8.17, 2.72, 20.2], [-5.45, 8.17, 20.2], [-8.17, 0.0, 20.2], [-8.17, 8.17, 20.2], [-4.06, 9.51, 21.53], [-6.84, 1.39, 21.53], [-4.06, 4.06, 21.53], [-1.39, 1.39, 21.53], [-8.18, 2.75, 22.87], [-8.2, 8.12, 22.88], [-6.91, 4.17, 24.16], [-9.55, 1.49, 24.22], [-6.79, 9.45, 24.05], [-3.96, 1.45, 24.34], [-5.41, 2.87, 25.23], [-2.75, -0.02, 25.51], [-8.14, 2.78, 25.57], [-5.42, 8.2, 25.35], [-8.0, 0.11, 25.04], [-8.14, 8.28, 25.61], [-4.37, 9.74, 26.69], [-6.69, 1.29, 26.65], [-4.45, 4.36, 26.72], [-1.12, 1.07, 26.82], [-7.8, 10.34, 27.49], [-6.17, 2.33, 39.26], [-1.79, 6.79, 38.99], [-3.15, 2.92, 38.55], [-5.6, 4.92, 37.84], [-2.63, 5.74, 37.15], [-3.87, 3.98, 36.69], [-5.14, 2.24, 36.23], [-2.14, 8.5, 35.5], [-4.58, 4.96, 34.78], [-5.88, 6.73, 34.32], [-1.68, 5.78, 33.84], [-4.15, 7.68, 33.15], [-1.16, 8.49, 32.39], [-2.43, 6.73, 31.94], [-3.73, 5.0, 31.48], [-6.14, 3.04, 30.7], [-3.2, 7.66, 30.07], [-4.32, 4.04, 29.69], [-5.73, 5.51, 28.83], [-2.64, 5.07, 28.5], [-6.17, 7.77, 39.26], [-1.79, 1.35, 38.99], [-3.15, 8.36, 38.55], [-5.6, 10.37, 37.84], [-2.63, 0.3, 37.15], [-3.87, 9.43, 36.69], [-5.14, 7.69, 36.23], [-2.14, 3.06, 35.5], [-4.58, 10.41, 34.78], [-5.88, 1.28, 34.32], [-1.7, 0.33, 33.83], [-4.15, 2.23, 33.13], [-1.17, 3.05, 32.4], [-2.43, 1.28, 31.94], [-3.73, 10.43, 31.47], [-6.17, 8.47, 30.74], [-3.18, 2.22, 30.06], [-4.38, 9.4, 29.67], [-5.67, 0.06, 28.93], [-2.66, 10.54, 28.47], [-0.73, 10.5, 39.26], [-7.24, 4.07, 38.99], [-8.6, 0.19, 38.55], [-0.16, 2.2, 37.84], [-8.08, 3.02, 37.15], [-9.32, 1.26, 36.69], [-10.58, 10.42, 36.23], [-7.58, 5.78, 35.5], [-10.03, 2.24, 34.78], [-0.43, 4.0, 34.32], [-7.14, 3.04, 33.81], [-9.58, 4.93, 33.12], [-6.6, 5.77, 32.38], [-7.85, 3.97, 31.91], [-9.2, 2.23, 31.46], [-0.75, 0.3, 30.75], [-8.63, 4.86, 30.03], [-9.9, 1.16, 29.54], [-0.45, 2.69, 28.83], [-8.2, 2.16, 28.55], [-0.73, 5.05, 39.26], [-7.24, 9.52, 38.99], [-8.6, 5.64, 38.55], [-0.16, 7.65, 37.84], [-8.08, 8.47, 37.15], [-9.32, 6.71, 36.69], [-10.58, 4.97, 36.23], [-7.58, 0.33, 35.5], [-10.03, 7.68, 34.78], [-0.43, 9.45, 34.32], [-7.14, 8.49, 33.82], [-9.59, 10.38, 33.13], [-6.61, 0.32, 32.37], [-7.88, 9.41, 31.92], [-9.21, 7.65, 31.46], [-0.73, 5.72, 30.76], [-8.69, 10.32, 30.07], [-9.91, 6.58, 29.54], [-0.49, 8.1, 28.83], [-8.27, 7.61, 28.56]], "largest_force_eV_per_A": 0.039}, "notes_on_the_results": {"known_limit": "No atom of Cu₃TaS₄ moved so far in the joined cell, so that slab may have rearranged differently there, or not at all. Against measurements of liquid metals on crystals with a gap, this method's works of separation did worse than predicting no change. They are those of ideal, clean faces, and can be many times the measured ones, above all on diamond, SiC and nitrides.", "warnings": ["Cu₃TaS₄'s bare levels, and so the dipole, are those of its partly filled plane, and may be far from a real surface's. So may the line-up, where the crystals hardly bond.", "The joined cell has rearranged, moving an atom of Cu in Cu₃TaS₄ by 2.4 Å, and another search could end elsewhere.", "Alone, the slab of Cu₃TaS₄ has rearranged, moving an atom of Cu by 3.9 Å, much as in the joined cell. Its bare levels are that slab's, and the work is measured against it."]}, "run_times": ["structure search with the learned potential PET-MAD and D3 (208 atoms): 360 s on 16 vCPUs (Intel Xeon).", "r²SCAN+rVV10 potentials and edges of a bulk crystal in our DFT code (8 atoms): 9 s on 16 vCPUs (AMD EPYC).", "HSE06 band edges of a bulk crystal in our DFT code (8 atoms): 15 s on 16 vCPUs (AMD EPYC).", "r²SCAN+rVV10 relaxation of a slab in our DFT code, 7 runs (80 to 208 atoms): 144 to 2,681 s each on 16 vCPUs (Intel Xeon).", "r²SCAN+rVV10 single point of a slab in our DFT code, 3 runs (208 atoms): 500 to 550 s each on 60 vCPUs (AMD EPYC, Intel Xeon).", "r²SCAN+rVV10 single point of a slab in our DFT code, 4 runs (80 to 128 atoms): 130 to 307 s each on 16 vCPUs (Intel Xeon)."]}